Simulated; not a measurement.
{"series": "added I, on bare NiSi(010), in the setting Pnma, whose b is the shortest axis", "what_changes": "the coverage", "about": "These values are gathered from the members' own records, and the series may have further members that aren't given here. A pair of members is compared in the methods that have both. The methods disagree on it if two put it in opposite orders, each by more than any stated margin, and it's otherwise too close to tell if one is within that margin. Signs are counted likewise. A percentage is null where the mean size is within the margin. Agreement between methods doesn't show that they're right.", "quantities": [{"quantity": "the mean energy of 1/2 I₂(g) → I(surface), in eV", "methods_and_checks": ["r²SCAN+rVV10, on the lowest structures that a search on learned potentials and DFT's relaxations found. A mean or a change counts from the starting surface. RPBE and rev-vdW-DF2 are single points on the r²SCAN+rVV10 structures and lattice, and of those only rev-vdW-DF2 has dispersion. The cell keeps the untreated lattice, so a modified layer can be strained. Energies have no zero-point, thermal or spin–orbit terms, and none is a barrier. These values haven't been checked against measurements. "], "members": [{"member": "0.9 per nm², or 1/4 for each (1×1) cell of the unreconstructed face", "note": "The added atoms lie on the surface, and break none of its back bonds. Its own record lists a doubt.", "r²SCAN+rVV10": -1.82, "RPBE": -1.26, "rev-vdW-DF2": -1.61}, {"member": "3.5 per nm², or 1 for each (1×1) cell of the unreconstructed face", "note": "Back bonds broken in the cell: 2. Added atoms that lie beneath a neighbour: 0. A structure with no broken back bond, and no added atom beneath a neighbour, is within 0.01 eV for each added atom, which is too near to rank. Its own record lists a doubt.", "r²SCAN+rVV10": -1.73, "RPBE": -0.98, "rev-vdW-DF2": -1.54}, {"member": "7.1 per nm², or 2 for each (1×1) cell of the unreconstructed face", "note": "Back bonds broken in the cell: 9. Added atoms that lie beneath a neighbour: 0. Atoms other than H, N, O, S and halogens that lie over 1.2 Å from the starting places that they best match: 2 Si (up to 4.2 Å). New bonds among the surface's own atoms: 4 Si–Si. Its own record lists a doubt.", "r²SCAN+rVV10": -1.58, "RPBE": -0.88, "rev-vdW-DF2": -1.44}, {"member": "10.6 per nm², or 3 for each (1×1) cell of the unreconstructed face", "note": "Back bonds broken in the cell: 14. Added atoms that lie beneath a neighbour: 1. Atoms other than H, N, O, S and halogens that lie over 1.2 Å from the starting places that they best match: 1 Ni (up to 2.3 Å) and 2 Si (up to 7.4 Å; 2 lifted by over 1.5 Å, and at most 5.1). New bonds among the surface's own atoms: 1 Si–Si and 2 Ni–Si. Its own record lists a doubt.", "r²SCAN+rVV10": -1.19, "RPBE": -0.57, "rev-vdW-DF2": -1.05}], "agreement": {"margin": 0.03, "all methods": {"on_each_member's_sign": {"agree": 4, "disagree": 0}, "on_each_pair's_order": {"agree": 6, "disagree": 0}}, "RPBE against r²SCAN+rVV10": {"on_each_member's_sign": {"agree": 4, "disagree": 0}, "on_each_pair's_order": {"agree": 6, "disagree": 0}, "mean_difference": 0.657, "mean_absolute_difference_as_percent_of_the_mean_size": 41.6, "mean_absolute_difference_in_changes_between_members_as_percent_of_their_mean_size": 31.9}, "rev-vdW-DF2 against r²SCAN+rVV10": {"on_each_member's_sign": {"agree": 4, "disagree": 0}, "on_each_pair's_order": {"agree": 6, "disagree": 0}, "mean_difference": 0.17, "mean_absolute_difference_as_percent_of_the_mean_size": 10.8, "mean_absolute_difference_in_changes_between_members_as_percent_of_their_mean_size": 12.7}}}, {"quantity": "the change of the work function, in eV", "methods_and_checks": [{"for": ["0.9 per nm², or 1/4 for each (1×1) cell of the unreconstructed face"], "about": "r²SCAN+rVV10, on the lowest structures that a search on learned potentials and DFT's relaxations found. A mean or a change counts from the starting surface. RPBE and rev-vdW-DF2 are single points on the r²SCAN+rVV10 structures and lattice, and of those only rev-vdW-DF2 has dispersion. The cell keeps the untreated lattice, so a modified layer can be strained. Energies have no zero-point, thermal or spin–orbit terms, and none is a barrier. These values haven't been checked against measurements. "}, {"for": ["3.5 per nm², or 1 for each (1×1) cell of the unreconstructed face", "7.1 per nm², or 2 for each (1×1) cell of the unreconstructed face", "10.6 per nm², or 3 for each (1×1) cell of the unreconstructed face"], "about": "r²SCAN+rVV10, on the lowest structures that a search on learned potentials and DFT's relaxations found. A mean or a change counts from the starting surface. RPBE and rev-vdW-DF2 are single points on the r²SCAN+rVV10 structures and lattice, and of those only rev-vdW-DF2 has dispersion. The cell keeps the untreated lattice, so a modified layer can be strained. Energies have no zero-point, thermal or spin–orbit terms, and none is a barrier. These values haven't been checked against measurements. A rebuilt layer's shift of levels depends on the structure that its search ended in, which all the methods share. In 76 such layers a second search moved it by a mean 22% (0.24 eV) in r²SCAN+rVV10, and by up to 2 eV, with a change of sign. It moved 78 plain overlayers' shifts by a mean 4%, and seven of those by 0.05 to 0.5 eV."}], "members": [{"member": "0.9 per nm², or 1/4 for each (1×1) cell of the unreconstructed face", "note": "Its own record lists a doubt.", "r²SCAN+rVV10": 0.12, "RPBE": 0.14, "rev-vdW-DF2": 0.12}, {"member": "3.5 per nm², or 1 for each (1×1) cell of the unreconstructed face", "note": "Its own record lists a doubt.", "r²SCAN+rVV10": -0.15, "RPBE": -0.12, "rev-vdW-DF2": -0.15}, {"member": "7.1 per nm², or 2 for each (1×1) cell of the unreconstructed face", "note": "Its own record lists a doubt.", "r²SCAN+rVV10": 0.47, "RPBE": 0.43, "rev-vdW-DF2": 0.37}, {"member": "10.6 per nm², or 3 for each (1×1) cell of the unreconstructed face", "note": "Its own record lists a doubt.", "r²SCAN+rVV10": 0.04, "RPBE": 0.09, "rev-vdW-DF2": 0.03}], "agreement": {"margin": 0.03, "all methods": {"on_each_member's_sign": {"agree": 3, "disagree": 0, "too_close_to_tell": 1}, "on_each_pair's_order": {"agree": 6, "disagree": 0}}, "RPBE against r²SCAN+rVV10": {"on_each_member's_sign": {"agree": 4, "disagree": 0}, "on_each_pair's_order": {"agree": 6, "disagree": 0}, "mean_difference": 0.015, "mean_absolute_difference_as_percent_of_the_mean_size": 17.9, "mean_absolute_difference_in_changes_between_members_as_percent_of_their_mean_size": 14.4}, "rev-vdW-DF2 against r²SCAN+rVV10": {"on_each_member's_sign": {"agree": 3, "disagree": 0, "too_close_to_tell": 1}, "on_each_pair's_order": {"agree": 6, "disagree": 0}, "mean_difference": -0.0275, "mean_absolute_difference_as_percent_of_the_mean_size": 14.1, "mean_absolute_difference_in_changes_between_members_as_percent_of_their_mean_size": 16.0}}}, {"quantity": "the energy to take off Ni(g), in eV", "methods_and_checks": ["r²SCAN+rVV10. Each value is one local removal from the lowest structure that a search found, with ligands from within 5 Å. What stays behind was only relaxed, so a value is an upper bound, and can jump by several eV between members with the atom that was within reach and how well its hole heals. All the methods share those structures, so their agreement doesn't make such a jump a trend in etching. None has been checked against a measurement. RPBE and rev-vdW-DF2 are single points on the r²SCAN+rVV10 structures and lattice, and of those only rev-vdW-DF2 has dispersion. The cell keeps the untreated lattice, so a modified layer can be strained. Energies have no zero-point, thermal or spin–orbit terms, and none is a barrier."], "members": [{"member": "3.5 per nm², or 1 for each (1×1) cell of the unreconstructed face", "note": "Bonds cut: 4 Ni–Si, 2 Ni–Ni and 1 Ni–I. Its own record lists a doubt.", "r²SCAN+rVV10": 5.8, "RPBE": 5.01, "rev-vdW-DF2": 5.75}, {"member": "10.6 per nm², or 3 for each (1×1) cell of the unreconstructed face", "note": "Bonds cut: 3 Ni–Si and 1 Ni–I. Its own record lists a doubt.", "r²SCAN+rVV10": 5.51, "RPBE": 4.61, "rev-vdW-DF2": 5.52}], "agreement": {"margin": 0.03, "all methods": {"on_each_member's_sign": {"agree": 2, "disagree": 0}, "on_each_pair's_order": {"agree": 1, "disagree": 0}}, "RPBE against r²SCAN+rVV10": {"on_each_member's_sign": {"agree": 2, "disagree": 0}, "on_each_pair's_order": {"agree": 1, "disagree": 0}, "mean_difference": -0.845, "mean_absolute_difference_as_percent_of_the_mean_size": 14.9, "mean_absolute_difference_in_changes_between_members_as_percent_of_their_mean_size": 37.9}, "rev-vdW-DF2 against r²SCAN+rVV10": {"on_each_member's_sign": {"agree": 2, "disagree": 0}, "on_each_pair's_order": {"agree": 1, "disagree": 0}, "mean_difference": -0.02, "mean_absolute_difference_as_percent_of_the_mean_size": 0.5, "mean_absolute_difference_in_changes_between_members_as_percent_of_their_mean_size": 20.7}}}, {"quantity": "the energy to take off NiI₂(g), in eV", "methods_and_checks": ["r²SCAN+rVV10. Each value is one local removal from the lowest structure that a search found, with ligands from within 5 Å. What stays behind was only relaxed, so a value is an upper bound, and can jump by several eV between members with the atom that was within reach and how well its hole heals. All the methods share those structures, so their agreement doesn't make such a jump a trend in etching. None has been checked against a measurement. RPBE and rev-vdW-DF2 are single points on the r²SCAN+rVV10 structures and lattice, and of those only rev-vdW-DF2 has dispersion. The cell keeps the untreated lattice, so a modified layer can be strained. Energies have no zero-point, thermal or spin–orbit terms, and none is a barrier."], "members": [{"member": "3.5 per nm², or 1 for each (1×1) cell of the unreconstructed face", "note": "Bonds cut: 4 Ni–Si, 2 Ni–Ni, 1 Ni–I and 2 Si–I. It had 1 of its 2 ligands, and took 1 from other atoms. Its own record lists a doubt.", "r²SCAN+rVV10": 5.13, "RPBE": 3.48, "rev-vdW-DF2": 5.06}, {"member": "7.1 per nm², or 2 for each (1×1) cell of the unreconstructed face", "note": "Bonds cut: 4 Ni–Si and 3 Ni–I. It had 1 of its 2 ligands, but by the net change it left 1 of those behind, and took 2 from other atoms. Its own record lists a doubt.", "r²SCAN+rVV10": 3.96, "RPBE": 2.05, "rev-vdW-DF2": 4.15}, {"member": "10.6 per nm², or 3 for each (1×1) cell of the unreconstructed face", "note": "Bonds cut: 5 Ni–Si, 2 Si–I and 1 Ni–I. It had none of its 2 ligands, and took 2 from other atoms. With the rest in its lowest known form it would be 3.12 eV in r²SCAN+rVV10. Its own record lists a doubt.", "r²SCAN+rVV10": 3.26, "RPBE": 1.17, "rev-vdW-DF2": 3.27}], "agreement": {"margin": 0.03, "all methods": {"on_each_member's_sign": {"agree": 3, "disagree": 0}, "on_each_pair's_order": {"agree": 3, "disagree": 0}}, "RPBE against r²SCAN+rVV10": {"on_each_member's_sign": {"agree": 3, "disagree": 0}, "on_each_pair's_order": {"agree": 3, "disagree": 0}, "mean_difference": -1.88, "mean_absolute_difference_as_percent_of_the_mean_size": 45.7, "mean_absolute_difference_in_changes_between_members_as_percent_of_their_mean_size": 23.5}, "rev-vdW-DF2 against r²SCAN+rVV10": {"on_each_member's_sign": {"agree": 3, "disagree": 0}, "on_each_pair's_order": {"agree": 3, "disagree": 0}, "mean_difference": 0.0433, "mean_absolute_difference_as_percent_of_the_mean_size": 2.2, "mean_absolute_difference_in_changes_between_members_as_percent_of_their_mean_size": 13.9}}}, {"quantity": "the energy to take off SiI₄(g), in eV", "methods_and_checks": ["r²SCAN+rVV10. Each value is one local removal from the lowest structure that a search found, with ligands from within 5 Å. What stays behind was only relaxed, so a value is an upper bound, and can jump by several eV between members with the atom that was within reach and how well its hole heals. All the methods share those structures, so their agreement doesn't make such a jump a trend in etching. None has been checked against a measurement. RPBE and rev-vdW-DF2 are single points on the r²SCAN+rVV10 structures and lattice, and of those only rev-vdW-DF2 has dispersion. The cell keeps the untreated lattice, so a modified layer can be strained. Energies have no zero-point, thermal or spin–orbit terms, and none is a barrier."], "members": [{"member": "7.1 per nm², or 2 for each (1×1) cell of the unreconstructed face", "note": "Bonds cut: 2 Ni–Si, 2 Si–Si, 4 Ni–I and 1 Si–I. It had 1 of its 4 ligands, and took 3 from other atoms. Its own record lists a doubt.", "r²SCAN+rVV10": 4.32, "RPBE": 1.46, "rev-vdW-DF2": 4.11}, {"member": "10.6 per nm², or 3 for each (1×1) cell of the unreconstructed face", "note": "Bonds cut: 1 Ni–I. It had 4 of its 4 ligands already. Its own record lists a doubt.", "r²SCAN+rVV10": 0.96, "RPBE": -0.7, "rev-vdW-DF2": 0.88}], "agreement": {"margin": 0.03, "all methods": {"on_each_member's_sign": {"agree": 1, "disagree": 1}, "on_each_pair's_order": {"agree": 1, "disagree": 0}}, "RPBE against r²SCAN+rVV10": {"on_each_member's_sign": {"agree": 1, "disagree": 1}, "on_each_pair's_order": {"agree": 1, "disagree": 0}, "mean_difference": -2.26, "mean_absolute_difference_as_percent_of_the_mean_size": 85.6, "mean_absolute_difference_in_changes_between_members_as_percent_of_their_mean_size": 35.7}, "rev-vdW-DF2 against r²SCAN+rVV10": {"on_each_member's_sign": {"agree": 2, "disagree": 0}, "on_each_pair's_order": {"agree": 1, "disagree": 0}, "mean_difference": -0.145, "mean_absolute_difference_as_percent_of_the_mean_size": 5.5, "mean_absolute_difference_in_changes_between_members_as_percent_of_their_mean_size": 3.9}}}]}